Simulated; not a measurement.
{"formula": "LiCe4OS6", "space_group": "P6_3mc", "property": "band gap", "method": {"name": "HSE06, without phonons or spin–orbit coupling", "program": "dft", "known_error": "We have no test on such magnets, and in our tests on 44 magnetic insulators of 3d metals HSE06 missed the measured gap by 0.7 eV on average."}, "notes": ["The remaining notes are on the crystal's structure and ground state.", "r²SCAN leaves the 4f electron of trivalent Ce at the Fermi level, which can make an insulator a metal. A partly filled 4f shell has several states in r²SCAN, and a calculation can end in one that is up to 0.1 eV per atom above the lowest.", "r²SCAN can give a metal moments that are too large, or that the real one lacks, and can choose the wrong order."], "caution": "The crystal's structure or ground state is in some doubt; see the notes after the results.", "structure": {"cell": {"a": 9.223, "c": 6.818}, "sites": [["Li", "2a", 0, 0, 0], ["Ce", "2b", "1/3", "2/3", 0.2363], ["Ce", "6c", 0.1946, 0.8054, 0.6988], ["O", "2b", "1/3", "2/3", 0.5844], ["S", "6c", 0.1302, 0.8698, 0.3046], ["S", "6c", 0.4682, 0.5318, 0.975]], "relaxed_in": "r²SCAN", "starting_structure": "a guess, made by putting other elements into another crystal's structure, and relaxing or resizing it with learned potentials"}, "values": {"band_gap_eV": 0.1, "gap_type": "direct", "valence_top_at": "M", "conduction_bottom_at": "M", "least_direct_gap_eV": 0.1, "sizes_of_the_largest_moments_within_atomic_spheres_μB": {"Ce": 0.9}}, "ground_state": {"method": "r²SCAN", "program": "dft", "energy_above_hull_meV_per_atom": 0, "band_gap_eV": 0.0, "magnetic_order": "ferromagnetic", "kind_of_order_is_decided_in_this_method": false}, "notes_on_the_results": {"notes": ["Both edges belong to the majority spin.", "The remaining notes are on the crystal's structure and ground state.", "The magnetic order is undecided, since the lowest states are too close to rank with confidence.", "A distortion to a lower symmetry shifts atoms by up to 0.07 Å, which is averaged out in the structure that is given.", "The ground state's Fermi level lies about 0.1 eV below a gap of about 0.5 eV, with 2 holes between them for every 24 atoms."]}, "run_times": {"this_property": ["HSE06 single point with band energies, with its SCF unconverged, 2 runs (24 atoms, 36 k-points, bands at 7 k-points, spin-polarised): 3.5 to 3.8 min each on 32 vCPUs (Intel Xeon).", "PBEsol+U single point, with its SCF unconverged, 2 runs (24 atoms, 9 k-points, spin-polarised): 22 to 25 min each on 4 vCPUs (Intel Xeon).", "PBEsol+U single point (24 atoms, 9 k-points, spin-polarised): 5.4 min on 16 vCPUs (Intel Xeon).", "PBEsol+U single point (24 atoms, 9 k-points, spin-polarised): 70 s on 4 vCPUs (Intel Xeon).", "PBEsol+U search for the lowest filling of the orbitals (24 atoms, 9 k-points, spin-polarised, light settings): 3.0 min on 4 vCPUs (Intel Xeon).", "HSE06 single point with band energies, 3 runs (24 atoms, 36 k-points, spin-polarised): from 2.3 h (bands at 10 k-points) to 2.6 h (bands at 7 k-points) on 32 vCPUs (Intel Xeon), summing to 7.5 h.", "Together these used 249 vCPU-hours."]}}